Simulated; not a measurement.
{"formula": "Ba3La2MoO9", "space_group": "P-3m1", "property": "phonon spectrum", "method": {"name": "harmonic phonons by finite displacements in r²SCAN", "program": "Our DFT code for the forces and phonopy 4.13 for the interpolation, with our own scripts for the force constants and sums", "known_error": "In our tests of r²SCAN, 11 of 136 crystals with a measured structure had an imaginary mode, and in 7 crystals whose lowest mode was at 20i to 73i cm⁻¹, VASP's lay within 9 cm⁻¹ of it."}, "notes": ["The force constants are from frozen waves at 4 distinct wavevectors, on a superlattice that is at least 12 Å across.", "The LO–TO splitting is from Born charges and ε∞ found by perturbation theory in our DFT code with r²SCAN.", "The zone's boundary is listed only where a wave doubles the cell.", "The dispersion's lines are in the reciprocal axes of the conventional cell, and run from Γ up to the wave that doubles the primitive cell. A point with * is interpolated, which is least sure for the lowest branches, and can make a real mode imaginary. At ζ = 0 the longitudinal modes have their shift for that direction.", "A negative frequency is an imaginary one.", "The remaining notes are on the crystal's structure and ground state.", "The gap in r²SCAN is typically 20 to 30% too narrow, by our tests."], "caution": "Some of these results are doubtful; see the notes after them.", "structure": {"cell": {"a": 6.303, "c": 7.527}, "sites": [["Ba", "1a", 0, 0, 0], ["Ba", "2d", "1/3", "2/3", 0.2968], ["La", "2d", "1/3", "2/3", 0.8124], ["Mo", "1b", 0, 0, 0.5], ["O", "3e", 0.5, 0, 0], ["O", "6i", 0.1433, 0.8567, 0.6482]], "relaxed_in": "r²SCAN", "starting_structure": "a guess, made by putting other elements into another crystal's structure, and relaxing or resizing it with learned potentials"}, "values": {"has_imaginary_modes": true, "most_imaginary_frequency_cm-1": -159, "most_imaginary_at": "A", "highest_frequency_cm-1": 814, "optical_frequencies_at_gamma_cm-1": [-139, -133, -117, -117, -115, -115, -67, -67, -56, -56, -5, -5, 43, 43, 44, 44, 61, 64, 136, 136, 137, 181, 181, 201, 218, 218, 227, 287, 287, 345, 360, 360, 378, 455, 455, 489, 524, 524, 525, 525, 728, 812], "frequencies_at_zone_boundary_cm-1": {"A": [-159, -150, -150, -97, -86, -86, -83, -53, -53, 29, 29, 38, 38, 60, 66, 66, 74, 89, 102, 102, 117, 127, 139, 139, 173, 173, 206, 206, 215, 281, 281, 308, 359, 362, 362, 368, 456, 456, 523, 523, 525, 525, 671, 734, 814], "M": [-142, -112, -84, -83, -72, -65, -54, -51, -8, -7, 23, 37, 45, 50, 62, 76, 101, 112, 120, 132, 137, 138, 147, 149, 155, 170, 184, 212, 220, 247, 297, 315, 347, 349, 374, 382, 454, 468, 489, 522, 526, 527, 693, 712, 807], "L": [-121, -117, -114, -97, -69, -42, -34, -34, 16, 37, 41, 48, 56, 60, 67, 70, 91, 99, 112, 118, 138, 138, 142, 151, 164, 168, 198, 203, 216, 227, 290, 345, 350, 354, 362, 377, 454, 470, 480, 524, 526, 532, 672, 716, 806]}, "dispersion_cm-1": {"(ζ, 0, 0)": {"ζ = 0": [-139, -133, -117, -117, -115, -90, -67, -67, -56, -15, -5, 0, 0, 0, 36, 43, 43, 44, 61, 64, 92, 136, 137, 181, 181, 201, 201, 218, 227, 252, 287, 319, 345, 360, 360, 378, 455, 477, 489, 524, 525, 525, 693, 728, 812], "ζ = 1/4*": [-139, -125, -102, -100, -92, -62, -59, -58, -31, -6, 18, 32, 36, 47, 60, 63, 67, 80, 87, 92, 108, 136, 142, 155, 170, 180, 206, 217, 222, 251, 291, 325, 336, 355, 372, 378, 455, 474, 489, 523, 526, 526, 696, 716, 810], "ζ = 1/2": [-142, -112, -84, -83, -72, -65, -54, -51, -8, -7, 23, 37, 45, 50, 62, 76, 101, 112, 120, 132, 137, 138, 147, 149, 155, 170, 184, 212, 220, 247, 297, 315, 347, 349, 374, 382, 454, 468, 489, 522, 526, 527, 693, 712, 807]}, "(ζ, ζ, 0)": {"ζ = 0": [-139, -133, -117, -117, -115, -90, -67, -67, -56, -15, -5, 0, 0, 0, 36, 43, 43, 44, 61, 64, 92, 136, 137, 181, 181, 201, 201, 218, 227, 252, 287, 319, 345, 360, 360, 378, 455, 477, 489, 524, 525, 525, 693, 728, 812], "ζ = 1/3*": [-127, -117, -117, -64, -55, -46, -46, -24, -22, -22, 40, 40, 77, 77, 79, 93, 104, 104, 112, 121, 121, 125, 142, 142, 172, 187, 187, 216, 216, 246, 308, 308, 313, 373, 373, 377, 449, 480, 480, 522, 522, 528, 704, 704, 806], "ζ = 1/2": [-142, -112, -84, -83, -72, -65, -54, -51, -8, -7, 23, 37, 45, 50, 62, 76, 101, 112, 120, 132, 137, 138, 147, 149, 155, 170, 184, 212, 220, 247, 297, 315, 347, 349, 374, 382, 454, 468, 489, 522, 526, 527, 693, 712, 807]}, "(0, 0, ζ)": {"ζ = 0": [-139, -133, -117, -117, -115, -115, -67, -56, -56, -5, -5, 0, 0, 0, 43, 43, 44, 44, 55, 61, 110, 136, 136, 177, 181, 181, 201, 218, 218, 287, 287, 301, 352, 360, 360, 378, 455, 455, 524, 524, 525, 525, 663, 747, 812], "ζ = 1/4*": [-153, -140, -140, -114, -95, -95, -73, -53, -53, 24, 24, 30, 30, 52, 54, 54, 61, 69, 72, 72, 107, 140, 140, 158, 173, 173, 209, 215, 215, 284, 284, 305, 354, 361, 361, 374, 455, 455, 523, 523, 525, 525, 667, 741, 813], "ζ = 1/2": [-159, -150, -150, -97, -86, -86, -83, -53, -53, 29, 29, 38, 38, 60, 66, 66, 74, 89, 102, 102, 117, 127, 139, 139, 173, 173, 206, 206, 215, 281, 281, 308, 359, 362, 362, 368, 456, 456, 523, 523, 525, 525, 671, 734, 814]}}, "density_of_states": {"bin_width_cm-1": 50, "percent_of_modes": [9, 12, 12, 7, 7, 3, 4, 7, 0, 6, 7, 0, 0, 2, 2, 0, 2], "percent_imaginary": 19.9}, "mean_frequency_cm-1": null, "zero_point_energy_meV_per_atom": null, "vibrational_entropy_J_per_K_mol_atoms": null, "isochoric_heat_capacity_J_per_K_mol_atoms": null}, "ground_state": {"method": "r²SCAN", "program": "our DFT code", "energy_above_hull_meV_per_atom": 94, "magnetic_order": "none"}, "notes_on_the_results": {"notes": ["There are imaginary modes at 4 of the 4 wavevectors that were calculated. The lowest calculated mode is 159i cm⁻¹ at A. It has 100% of its kinetic energy on O, and moves the atoms mostly perpendicular to c. O moves furthest. So the crystal would distort at 0 K, unless zero-point motion prevents it. Heat can make such a structure stable, which harmonic phonons can't show.", "The optical frequencies at Γ are without the shift of the longitudinal modes, which takes none above the highest.", "The sums over the modes don't count as values, since they need every mode to be real. With every imaginary mode, which is 19.9% of all, taken as a real one of the same size, the sums over the zone give a mean frequency of 232 cm⁻¹, a zero-point energy of 43.2 meV per atom, and at 298 K an entropy of 34.9 and a heat capacity of 21.6 J/(K·mol of atoms). The lowest gap in the spectrum runs from 382 to 449 cm⁻¹."]}, "run_times": {"this_property": ["Our DFT code, r²SCAN single point (15 atoms, 144 k-points): 29 s on 4 vCPUs (Intel Xeon).", "Our DFT code, r²SCAN single point, 56 runs: from 13 s (15 atoms, 144 k-points) to 66 s (30 atoms, 72 k-points) on 16 vCPUs, summing to 34 min.", "Our DFT code, r²SCAN DFPT permittivity and Born charges with their ground state (15 atoms, 72 k-points, further k-points of its own for the field's response): 24 s on 16 vCPUs (Intel Xeon).", "phonopy, phonon spectrum and thermal properties from given force constants (15 atoms): 5 s on 4 vCPUs (AMD EPYC).", "phonopy, phonon density of states from given force constants (15 atoms): 4 s on 4 vCPUs (AMD EPYC).", "phonopy, phonon dispersion from given force constants (15 atoms): 2 s on 4 vCPUs (AMD EPYC).", "Together these used 9.2 vCPU-hours."]}}